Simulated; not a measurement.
{"formula": "Sr4AlTaO8", "space_group": "Cmmm", "property": "Bader charges", "method": {"name": "r²SCAN, with Bader's analysis of the density", "program": "our DFT code", "known_error": "In our tests on over 100 crystals, our DFT code's and VASP's mean charges of an element differed by 0.01 e in the median, and by about 0.3 e at most, in perchlorates, where our DFT code's match a calculation with all the electrons."}, "notes": ["Sites are numbered by element in the order of the structure's list, and are given only where an element's atoms differ by 0.05 e or more.", "A Bader charge is not an oxidation state: in a salt it's usually smaller, and in an alloy it also counts how the atoms share the space.", "Our own script averages the atoms' charges, and gives any maximum of the density on a bond between two like atoms of a non-metal or metalloid to those atoms.", "The values leave out spin–orbit coupling.", "The remaining notes are on the crystal's structure and ground state.", "In a wide-gap oxide of Ti, V, Nb, Ta, Mo or W, the gap in r²SCAN is typically 0 to 15% below the measured edge of absorption, by our tests."], "structure": {"cell": {"a": 5.476, "b": 12.657, "c": 5.464}, "sites": [["Sr", "4i", 0, 0.3502, 0], ["Sr", "4j", 0, 0.1448, 0.5], ["Al", "2a", 0, 0, 0], ["Ta", "2c", 0.5, 0, 0.5], ["O", "4i", 0, 0.1555, 0], ["O", "4j", 0, 0.3405, 0.5], ["O", "8o", 0.2461, 0, 0.2469]], "relaxed_in": "r²SCAN", "starting_structure": "a guess, made by putting other elements into another crystal's structure, and relaxing or resizing it with learned potentials"}, "values": {"mean_charges_e": {"Sr": 1.59, "Al": 2.59, "Ta": 2.95, "O": -1.49}, "charges_of_unlike_sites_e": {"O1": -1.58, "O2": -1.43, "O3": -1.47}, "mean_basin_volumes_Å3": {"Sr": 16.3, "Al": 3.2, "Ta": 8.6, "O": 14.0}}, "ground_state": {"method": "r²SCAN", "program": "our DFT code", "energy_above_hull_meV_per_atom": 0, "magnetic_order": "none"}, "run_times": {"this_property": ["Our DFT code, r²SCAN single point with Bader charges (14 atoms, 200 k-points): 20 s on 4 vCPUs (AMD EPYC)."]}}